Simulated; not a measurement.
{"reaction": "CH3CH2OH + SiF(OSiH3)3 → HF + Si(OSiH3)3(OCH2CH3)", "site": "SiF(OSiH3)3 stands for a fluoride. The surface is silica.", "what": "Exchange. It breaks H–O and Si–F, and makes H–F and Si–O.", "about": "In area-selective deposition, unwanted growth often starts at a few sites or flaws of the surface that should stay bare. This is one first reaction at such a site, of a precursor, a fragment of one, an inhibitor, a co-reactant or a by-product. The second reactant is a small molecule that stands for one site of a surface, and its other groups only cap the bonds that would go on into the solid. It's free in the gas, so it lacks the solid's stiffness, crowding and neighbouring sites, and a cap that bends round and binds can set a value or a trend. Each molecule is taken as a monomer, though some dimerise, as many of Al's do. The entropies and rates are those of two free molecules, so they don't give a chance of sticking to a surface. The reaction was listed by rule, so the same pair may react faster in another way, and its molecules may never have been made. A complex may be held by a cap, and needn't be the lowest. Formulas show which atoms were joined at the start, and no multiple bonds.", "method": {"program": "PySCF 2.15.1, in Gaussian basis sets with density fitting. Elements beyond Kr have scalar-relativistic core potentials, and lighter ones no relativity.", "search": "The learned potential OrbMol-v2 searched each molecule's shapes, conformers and spins. It sought the path from random guesses with the bonds half made, and by drawing the free molecules together, and followed each saddle down on both sides. Isomers of one complex are taken to interconvert freely.", "structures": "The lowest few forms of each molecule and the lowest path's saddles were relaxed in ωB97X-D3(BJ), in def2-TZVP with def2-SVP on C and H. So were that path's intermediates, and the reactants' complex and the deepest one where the potential binds them by over 34 kJ/mol, in one whole spin. That functional also gave the harmonic vibrations (by finite differences), the dipoles, the Mayer bond orders and the Hirshfeld charges, whose free atoms are spherical, spin-restricted Hartree–Fock ones.", "energies": "Single points on those structures in def2-TZVPD, with no counterpoise correction. ωB97M-V is the main method, and each molecule has the spin that is lowest in it. Open shells are unrestricted, and so is a singlet saddle, pair's complex or molecule with a partly filled d shell, where ωB97X-D3(BJ) finds that lower. Those states were tested for stability only in that functional, from which the others start. The d⁰ molecules of Cr, Ru and Os were tested too, unless a doubt says otherwise, but are taken as open shells only where all four functionals prefer that by 8 kJ/mol or more, since exact exchange favours it. Other singlet molecules are restricted and untested. r²SCAN has no exact exchange, and usually puts barriers too low. Spin–orbit coupling is left out, but for the levels of free O, OH and halogen atoms, which are from separate first-order PBE0 runs in our DFT code.", "thermal_terms": "Ideal gases at 1 bar, of rigid rotors with unscaled harmonic vibrations, each in one conformer. The entropy of modes under about 100 cm⁻¹ is damped by Grimme's formula. All the methods share these terms.", "rates": "Transition-state theory from the free reactants over each saddle, with Eckart's tunnelling. That is in series with their meeting, as hard spheres 5 Å across, and with the products' parting, by detailed balance with such a meeting (or for a single product, with its falling apart at kT/h). They're forward rates, in the limit of high pressure, with any complex in a steady state. An error of 10 kJ/mol changes one eightfold at 300 °C. The shared entropies' error can be tenfold too, and isn't in the spread."}, "known_errors": ["Against measurements on small molecules, ωB97M-V missed three of our five marks. Its reaction enthalpies are off by 7 kJ/mol on average (8%) in 27 cases with no transition metal, which passed, and by 20 (24%) in 14 with one, which missed. Its 16 rates of abstraction are off threefold on average, which passed. Its 12 other rates are off twentyfold, and their changes between like cases by 106%, which missed. The worst are its only two of transition metals: Ti(NMe2)4 with NH3 is ten million times too slow, for no known reason, and Fe(CO)4 with H2, which changes spin, 20,000 times too fast. Its 20 activation energies are off by 7 kJ/mol (42%), which missed. In that order CCSD(T), which lacks that Ti case, is off by 6%, 16%, elevenfold, eightfold and 21%. Four more cases have no calculated rate. Nearly all the rates are of silanes and germanes, and none is of Mo, W, Ru, Rh or Ir, nor of an exchange between centres, a silylation, an addition to an oxo or a transfer of O.", "In 47 random cases with a rate, most of them small, a separate search from other random starts gave one over ten times higher in 1 (2%), by 300,000 times, and over ten times lower in 2.", "DFT refines only the potential's lowest saddle for a stage, unless that fails. ", "No site's model was checked against a measurement on a surface. So a small difference between two sites may be chance."], "molecules": {"CH3CH2OH": {"spin": "singlet", "reacting_bonds": ["H–O 0.96 Å, order 0.98"], "dipole_D": 1.66, "symmetry_number": 1}, "SiF(OSiH3)3": {"spin": "singlet", "reacting_bonds": ["Si–F 1.58 Å, order 1.22"], "charges_e": ["Si +0.63"], "dipole_D": 2.32, "symmetry_number": 3}, "HF": {"spin": "singlet", "reacting_bonds": ["H–F 0.93 Å, order 0.97"], "dipole_D": 1.9, "symmetry_number": 1}, "Si(OSiH3)3(OCH2CH3)": {"spin": "singlet", "reacting_bonds": ["Si–O 1.63 Å, order 1.22"], "charges_e": ["Si +0.60"], "dipole_D": 1.65, "symmetry_number": 1}}, "reaction_enthalpy_at_298_K_kJ_mol": {"ωB97M-V": 31.3, "PW6B95-D3(BJ)": 33.8, "PBE0-D3(BJ)": 31.1, "r²SCAN-D4": 34.6, "range": "3.5 kJ/mol, 11% of their mean size", "signs": "agree"}, "of_which_zero_point_kJ_mol": -5.7, "reaction_entropy_at_298_K_J_mol_K": -27.3, "ωB97M-V_reaction_free_energy_at_1_bar_kJ_mol": {"100 °C": 42.1, "200 °C": 45.7, "300 °C": 49.3, "400 °C": 52.8}, "paths": [{"whole_spin": "singlet", "tries": 200, "path": "The lowest found. A lower one may exist.", "stages": [{"saddle_between": "the reactants' complex and the products' complex, by descents on the potential, whose saddle is like this one", "imaginary_mode_cm-1": "397i", "enthalpy_over_the_free_reactants_at_298_K_kJ_mol": {"ωB97M-V": 70.5, "PW6B95-D3(BJ)": 73.3, "PBE0-D3(BJ)": 74.0, "r²SCAN-D4": 67.8, "range": "6.2 kJ/mol, 9% of their mean size", "signs": "agree"}, "of_which_zero_point_kJ_mol": 3.4, "entropy_at_298_K_J_mol_K": -207.7, "parting": ["H–O 1.06 Å, order 0.66", "Si–F 2.10 Å, order 0.44"], "forming": ["H–F 1.35 Å, order 0.27", "Si–O 1.77 Å, order 0.81"], "charge_on_the_first_reactants_atoms_e": 0.29, "structure_Å": "C 0.00 0.00 0.00; H -0.41 -0.74 -0.70; H 0.44 0.82 -0.59; H -0.83 0.41 0.60; C 1.04 -0.66 0.88; H 0.63 -1.50 1.45; H 1.91 -1.02 0.30; O 1.58 0.25 1.87; H 0.97 0.75 2.58; F 1.04 2.00 3.08; Si 2.44 1.76 1.53; O 3.56 2.11 2.63; Si 3.52 2.60 4.21; H 2.74 3.86 4.36; H 2.99 1.53 5.08; H 4.93 2.86 4.58; O 3.29 1.14 0.26; Si 3.67 1.79 -1.20; H 2.47 1.81 -2.08; H 4.70 0.91 -1.82; H 4.21 3.16 -1.06; O 1.61 2.95 0.79; Si 0.40 3.96 1.28; H 0.75 4.70 2.51; H -0.88 3.22 1.44; H 0.23 4.93 0.16"}], "lowest_complexes_found": [{"what": "the reactants' complex", "enthalpy_over_the_free_reactants_at_298_K_kJ_mol": {"ωB97M-V": -33.9, "PW6B95-D3(BJ)": -32.7, "PBE0-D3(BJ)": -28.5, "r²SCAN-D4": -32.7, "range": "5.4 kJ/mol, 17% of their mean size", "signs": "agree"}, "entropy_at_298_K_J_mol_K": -169.8, "parting": ["H–O 0.97 Å, order 0.96", "Si–F 1.60 Å, order 1.11"], "forming": ["H–F 2.30 Å, order 0.00", "Si–O 3.02 Å, order 0.02"], "charge_on_the_first_reactants_atoms_e": 0.13}]}], "rates": {"°C": [100, 200, 300, 400], "log10_rate_constant_cm3_per_molecule_and_s": {"ωB97M-V": [-27.0, -24.7, -23.2, -22.1], "PW6B95-D3(BJ)": [-27.4, -25.1, -23.5, -22.3], "PBE0-D3(BJ)": [-27.5, -25.1, -23.5, -22.4], "r²SCAN-D4": [-26.7, -24.4, -23.0, -21.9], "range": [0.8, 0.7, 0.5, 0.5]}, "ωB97M-V_log10_chance_per_collision": [-17.6, -15.4, -13.9, -12.8], "ωB97M-V_limited_at_300_°C_by": "a saddle", "ωB97M-V_tunnelling_factor_at_the_highest_saddle": [1.1, 1.1, 1.0, 1.0]}, "run_times": ["search over shapes, conformers and spins, with the learned potential OrbMol-v2, 4 runs (2 to 24 atoms): 12 to 124 s each on 4 vCPUs (AMD EPYC, Intel Xeon).", "ωB97X-D3(BJ) relaxations and vibrations, and single points in four functionals, in PySCF, 2 runs (2 to 9 atoms): 10 to 112 s each on 4 vCPUs (AMD EPYC, Intel Xeon).", "ωB97X-D3(BJ) relaxations and vibrations, and single points in four functionals, in PySCF, 2 runs (17 to 24 atoms): 857 to 2,217 s each on 16 vCPUs (AMD EPYC).", "search for a reaction's path, with the learned potential OrbMol-v2, 2 runs (26 atoms): 832 to 1,457 s each on 16 vCPUs (AMD EPYC).", "ωB97X-D3(BJ) saddle search and vibrations, and single points in four functionals, in PySCF (26 atoms): 3,057 s on 16 vCPUs (AMD EPYC).", "ωB97X-D3(BJ) relaxation of a complex, its vibrations, and single points in four functionals, in PySCF (26 atoms): 4,823 s on 16 vCPUs (AMD EPYC)."]}